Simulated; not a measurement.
{"series": "Ordered monolayers: R = phenyl; bare Cu₂O(111); 3.23 molecules per nm²", "what_changes": "the head", "about": "These values are gathered from the members' own records, and the series may have further members that aren't given here. A pair of members is compared in the methods that have both. The methods disagree on it if two put it in opposite orders, each by more than any stated margin, and it's otherwise too close to tell if one is within that margin. Signs are counted likewise. A percentage is null where the mean size is within the margin. Agreement between methods doesn't show that they're right.", "quantities": [{"quantity": "the energy of the equation, per molecule, in eV", "methods_and_checks": ["Plane-wave PAW DFT in VASP 6.6.1, at 0 K with no vibrations. rev-vdW-DF2 relaxed the structures, and r²SCAN+rVV10, optB88-vdW and BEEF-vdW are single points on those. These calculations missed our marks against measured monolayers, as their changes of work function are off by 69 to 87%, mostly too negative, and their energies are unchecked. A second, harder search of 55 random layers found a packing over 0.1 eV lower for 3 of them, by up to 0.3 eV (16%). It moved their changes of work function, which depend strongly on the packing, by about 0.14 eV (12%) on average, and by up to 1.6 eV."], "members": [{"member": "R–COOH → RCOO* + H*", "note": "Protons moved as it relaxed. In each cell the molecules have given none to the face, where by the equation they give 1. The values are of the relaxed structure. One of the face's Cu has moved by 1.7 Å under the layer, and the values include that change of the face.", "rev-vdW-DF2": -1.76, "r²SCAN+rVV10": -1.89, "optB88-vdW": -1.92, "BEEF-vdW": -1.5}, {"member": "R–NH₂ → RNH₂*", "note": "One of the face's Cu has moved by 1.5 Å under the layer, and the values include that change of the face.", "rev-vdW-DF2": -1.67, "r²SCAN+rVV10": -1.82, "optB88-vdW": -1.86, "BEEF-vdW": -1.34}, {"member": "R–OH → RO* + H*", "note": "One of the face's Cu has moved by 1.5 Å under the layer, and the values include that change of the face.", "rev-vdW-DF2": -1.29, "r²SCAN+rVV10": -1.52, "optB88-vdW": -1.5, "BEEF-vdW": -0.98}, {"member": "R–PO(OH)₂ → RPO₃H* + H*", "note": "One of the face's Cu has moved by 1.6 Å under the layer, and the values include that change of the face.", "rev-vdW-DF2": -2.42, "r²SCAN+rVV10": -2.62, "optB88-vdW": -2.67, "BEEF-vdW": -2.16}, {"member": "R–SH → RS* + H*", "note": "One of the face's Cu has moved by 1.6 Å under the layer, and the values include that change of the face.", "rev-vdW-DF2": -2.07, "r²SCAN+rVV10": -2.33, "optB88-vdW": -2.23, "BEEF-vdW": -1.72}, {"member": "R–SO₃H → RSO₃* + H*", "note": "One of the face's Cu has moved by 1.3 Å under the layer, and the values include that change of the face.", "rev-vdW-DF2": -2.25, "r²SCAN+rVV10": -2.49, "optB88-vdW": -2.51, "BEEF-vdW": -2.06}], "agreement": {"margin": 0.1, "all methods": {"on_each_member's_sign": {"agree": 6, "disagree": 0}, "on_each_pair's_order": {"agree": 13, "disagree": 0, "too_close_to_tell": 2}}, "r²SCAN+rVV10 against rev-vdW-DF2": {"on_each_member's_sign": {"agree": 6, "disagree": 0}, "on_each_pair's_order": {"agree": 14, "disagree": 0, "too_close_to_tell": 1}, "mean_difference": -0.202, "mean_absolute_difference_as_percent_of_the_mean_size": 10.6, "mean_absolute_difference_in_changes_between_members_as_percent_of_their_mean_size": 12.3}, "optB88-vdW against rev-vdW-DF2": {"on_each_member's_sign": {"agree": 6, "disagree": 0}, "on_each_pair's_order": {"agree": 14, "disagree": 0, "too_close_to_tell": 1}, "mean_difference": -0.205, "mean_absolute_difference_as_percent_of_the_mean_size": 10.7, "mean_absolute_difference_in_changes_between_members_as_percent_of_their_mean_size": 10.3}, "BEEF-vdW against rev-vdW-DF2": {"on_each_member's_sign": {"agree": 6, "disagree": 0}, "on_each_pair's_order": {"agree": 13, "disagree": 0, "too_close_to_tell": 2}, "mean_difference": 0.283, "mean_absolute_difference_as_percent_of_the_mean_size": 14.8, "mean_absolute_difference_in_changes_between_members_as_percent_of_their_mean_size": 13.8}}}, {"quantity": "the change of work function, in eV", "methods_and_checks": ["Plane-wave PAW DFT in VASP 6.6.1, at 0 K with no vibrations. rev-vdW-DF2 relaxed the structures, and r²SCAN+rVV10, optB88-vdW and BEEF-vdW are single points on those. These calculations missed our marks against measured monolayers, as their changes of work function are off by 69 to 87%, mostly too negative, and their energies are unchecked. A second, harder search of 55 random layers found a packing over 0.1 eV lower for 3 of them, by up to 0.3 eV (16%). It moved their changes of work function, which depend strongly on the packing, by about 0.14 eV (12%) on average, and by up to 1.6 eV."], "members": [{"member": "R–COOH → RCOO* + H*", "note": "Protons moved as it relaxed. In each cell the molecules have given none to the face, where by the equation they give 1. The values are of the relaxed structure. One of the face's Cu has moved by 1.7 Å under the layer, and the values include that change of the face.", "rev-vdW-DF2": -1.69, "r²SCAN+rVV10": -1.75, "optB88-vdW": -1.7, "BEEF-vdW": -1.61}, {"member": "R–NH₂ → RNH₂*", "note": "One of the face's Cu has moved by 1.5 Å under the layer, and the values include that change of the face.", "rev-vdW-DF2": -1.77, "r²SCAN+rVV10": -1.8, "optB88-vdW": -1.79, "BEEF-vdW": -1.74}, {"member": "R–OH → RO* + H*", "note": "One of the face's Cu has moved by 1.5 Å under the layer, and the values include that change of the face.", "rev-vdW-DF2": -0.09, "r²SCAN+rVV10": -0.05, "optB88-vdW": -0.09, "BEEF-vdW": 0.06}, {"member": "R–PO(OH)₂ → RPO₃H* + H*", "note": "One of the face's Cu has moved by 1.6 Å under the layer, and the values include that change of the face.", "rev-vdW-DF2": -0.91, "r²SCAN+rVV10": -0.91, "optB88-vdW": -0.91, "BEEF-vdW": -0.78}, {"member": "R–SH → RS* + H*", "note": "One of the face's Cu has moved by 1.6 Å under the layer, and the values include that change of the face.", "rev-vdW-DF2": -1.12, "r²SCAN+rVV10": -1.1, "optB88-vdW": -1.13, "BEEF-vdW": -1.01}, {"member": "R–SO₃H → RSO₃* + H*", "note": "One of the face's Cu has moved by 1.3 Å under the layer, and the values include that change of the face.", "rev-vdW-DF2": -0.9, "r²SCAN+rVV10": -0.9, "optB88-vdW": -0.9, "BEEF-vdW": -0.75}], "agreement": {"margin": 0.3, "all methods": {"on_each_member's_sign": {"agree": 5, "disagree": 0, "too_close_to_tell": 1}, "on_each_pair's_order": {"agree": 11, "disagree": 0, "too_close_to_tell": 4}}, "r²SCAN+rVV10 against rev-vdW-DF2": {"on_each_member's_sign": {"agree": 5, "disagree": 0, "too_close_to_tell": 1}, "on_each_pair's_order": {"agree": 11, "disagree": 0, "too_close_to_tell": 4}, "mean_difference": -0.005, "mean_absolute_difference_as_percent_of_the_mean_size": 2.3, "mean_absolute_difference_in_changes_between_members_as_percent_of_their_mean_size": 5.9}, "optB88-vdW against rev-vdW-DF2": {"on_each_member's_sign": {"agree": 5, "disagree": 0, "too_close_to_tell": 1}, "on_each_pair's_order": {"agree": 11, "disagree": 0, "too_close_to_tell": 4}, "mean_difference": -0.00667, "mean_absolute_difference_as_percent_of_the_mean_size": 0.6, "mean_absolute_difference_in_changes_between_members_as_percent_of_their_mean_size": 1.3}, "BEEF-vdW against rev-vdW-DF2": {"on_each_member's_sign": {"agree": 5, "disagree": 0, "too_close_to_tell": 1}, "on_each_pair's_order": {"agree": 11, "disagree": 0, "too_close_to_tell": 4}, "mean_difference": 0.108, "mean_absolute_difference_as_percent_of_the_mean_size": 10.0, "mean_absolute_difference_in_changes_between_members_as_percent_of_their_mean_size": 7.6}}}]}